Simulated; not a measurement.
{"material": "C2/c LiTa₃O₈(110) on P3₁21 GaAsO₄(01-12)", "family": "junctions of semiconductors and insulators", "design": {"substrate": "GaAsO4", "film": "LiTa3O8", "fit": 1}, "method": "One abrupt interface between two stoichiometric slabs in vacuum, at 0 K, with the film strained to the substrate. Indices are on the axes of each space group's standard setting. Each crystal was relaxed beforehand in r²SCAN+rVV10 in VASP. The learned potential PET-MAD ranked its faces and endings, and with D3 chose the arrangement, and but for magnetic metals and some other magnets set the film's thinning and inner displacements and each slab's far face, which DFT holds as they are. r²SCAN+rVV10 in our DFT code (PAW, 480 eV, dipole correction) relaxed up to 6 Å on each side of the interface, and the same atoms of each slab alone, for up to three pairs of endings. The values are those of the pair with the highest work of separation less the cost of its two cuts, which is the potential's less what the bare slabs gain in DFT. Band edges are those of the unstrained bulk crystals in HSE06, plus any spin–orbit shift from r²SCAN in VASP, lined up by the atoms' potentials in each slab's middle, and followed to the interface along any field there.", "check_against_measurements": {"summary": "The valence offsets were compared with published measurements on 103 pairs, whatever face was measured, and the conduction offsets on 40, many of them derived from measured gaps. They were 0.91 and 0.93 eV off (root mean square). Half of the valence offsets were within 0.38 eV, but 19 missed by over 1 eV, and the worst by 3.9 eV. Sorted afterwards, those with a face that is said to be made neutral by a partly filled plane, or with a warning of a field, did no better than predicting no change, and those with a gap of over 6 eV were about 1.2 eV off. The work and the dipole are unchecked. About a fifth of the library was added after this comparison: most of its magnets, ordered alloys and semimetals, every crystal of over 24 atoms, and those with Pr, Nd or a noble gas.", "properties": {"valence offset": {"bar": "missed, with a mean error in a change of 0.92 eV, against a bar of 0.35 and 1.76 for predicting no change", "least_change_taken_as_resolved": "0.95 eV"}, "conduction offset": {"bar": "missed, with a mean error in a change of 0.70 eV, against a bar of 0.35 and 1.42 for predicting no change", "least_change_taken_as_resolved": "0.95 eV"}}}, "warnings": ["Nothing tests how far the two crystals would react in time, or whether this interface could be grown. Other faces, endings or oxygen contents can give very different values."], "caution": "Some of these results are doubtful; see the notes after them.", "substrate": {"formula": "GaAsO4", "space_group": "P3_121", "lattice_lengths_A": [4.926, 4.926, 11.423], "face": "(01-12)", "cells_in_the_ending": 1, "outer_planes_before_relaxing": "O, O at 0.7 Å, GaAsO₂ at 1.5 Å, GaAsO₄ at 2.0 Å", "on_the_relaxed_bare_face": "each element's outermost atom lies at a depth of 0.0 Å for O, 1.2 Å for As and 1.5 Å for Ga", "hse06_gap_eV": 5.31, "r2scan_rvv10_gap_without_spin_orbit_coupling_eV": 4.0, "spin_orbit_coupling_included": true, "bare_ionisation_energy_eV": 10.47, "bare_electron_affinity_eV": 5.16}, "film": {"formula": "LiTa3O8", "space_group": "C2/c", "lattice_lengths_A": [9.385, 11.5, 5.027], "face": "(110)", "cells_in_the_ending": 1, "outer_planes_before_relaxing": "O, O at 1.3 Å, LiTaO at 1.8 Å, O at 2.1 Å (the cut goes through a plane of O₂, and leaves it partly filled, with O)", "on_the_relaxed_bare_face": "each element's outermost atom lies at a depth of 0.0 Å for O, 1.6 Å for Ta and 2.2 Å for Li", "note": "The lattice lengths are the unstrained crystal's, and the bare levels the strained film's.", "hse06_gap_eV": 4.91, "r2scan_rvv10_gap_without_spin_orbit_coupling_eV": 3.9, "spin_orbit_coupling_included": true, "bare_ionisation_energy_eV": 10.03, "bare_electron_affinity_eV": 5.12}, "fit": "2 cells of LiTa₃O₈(110) on 1 of GaAsO₄(01-12), with [001] along [2-1-10], in 70.2 Å² and 252 atoms; the film is strained by −1.9% and −4.0% in the plane and +2.5% along its normal", "values": {"valence_offset_eV": 0.67, "conduction_offset_eV": 0.26, "work_of_separation_J_per_m2": 1.16, "shortest_distance_across_A": 1.81, "interface_dipole_eV": 0.23, "alignment": "staggered (type II), with the lower conduction edge in GaAsO₄ and the higher valence edge in LiTa₃O₈"}, "standard_errors": {}, "definitions": {"valence_offset_eV": "The film's valence edge less the substrate's.", "conduction_offset_eV": "The film's conduction edge less the substrate's.", "work_of_separation_J_per_m2": "The energy to part the interface into two relaxed slabs, with the film still strained.", "shortest_distance_across_A": "The shortest distance between an atom of the substrate and one of the film.", "interface_dipole_eV": "How far joining raises the film's levels against the substrate's, from where a common vacuum level puts them."}, "search": ["the learned potential PET-MAD, with D3's dispersion, relaxed 64 placings of 2 pairs of endings, and has a work of separation of 1.10 J/m² for this one", "GaAsO₄ ends, before relaxing and in one cell of its face, in O, O at 0.7 Å, GaAsO₂ at 1.5 Å, GaAsO₄ at 2.0 Å", "LiTa₃O₈ ends, before relaxing and in one cell of its face, in O, O at 1.3 Å, LiTaO at 1.8 Å, O at 2.1 Å (the cut goes through a plane of O₂, and leaves it partly filled, with O)"], "other_endings": ["in the same DFT with LiTa₃O₈ ending in Li, O at 0.6 Å, O at 1.8 Å, TaO at 2.4 Å (the cut goes through a plane of O₂, and leaves it partly filled, with O), which ranks 0.42 J/m² behind: valence offset +0.12 eV, conduction offset −0.28 eV, dipole −3.51 eV and work of separation 0.81 J/m², with a bare ionisation energy of 6.84 eV for LiTa₃O₈ and O–Ga nearest across (its joined cell's furthest atom, of Li, moved 2.07 Å; less sure, for a rearranged joined cell, a rearranged bare slab and the start of a reaction or of mixing)"], "bonding": "shortest distance across 1.81 Å (O–Ga, the film's atom first); contacts within 1.17 times their covalent radii and 0.7 Å of both atoms' shortest: O–Ga 2.8 per nm² at 1.81–1.84 Å, Ta–O 4.3 per nm² at 2.17–2.38 Å, Li–O 1.4 per nm² at 2.23 Å", "structure": {"cell_A": [[4.926, 0.0, 0.0], [0.0, 14.257, 0.0], [0.0, 0.0, 57.6]], "symbols": "O O O O Ga As O O Ga As O O As Ga O O O O O O O O Ga As O O Ga As O O As Ga O O O O O O O O Ga As O O Ga As O O As Ga O O O O O O O O Ga As O O Ga As O O As Ga O O O O O O O O Ga As O O Ga As O O As Ga O O O O O O O O Ga As O O Ga As O O As Ga O O O O O O Ta Li O O O O Ta Ta O O O O Ta Ta O O O O Li Ta O O O O Ta Li O O O O Ta Ta O O O O Ta Ta O O O O Li Ta O O O O Ta Li O O O O Ta Ta O O O O Ta Ta O O O O Li Ta O O O O Ta Li O O O O Ta Ta O O O O Ta Ta O O O O Li Ta O O O O Ta Li O O O O Ta Ta O O O O Ta Ta O O O O Li Ta O O O O Ta Li O O O O Ta Ta O O O O Ta Ta O O O O Li Ta O O", "substrate_atoms": 108, "positions_from_the_learned_potential_A": [[4.35, 3.03, 7.29], [3.5, 9.54, 7.08], [4.26, 0.21, 7.83], [1.82, 7.43, 7.78], [1.28, 11.44, 9.11], [3.61, 4.11, 8.4], [4.35, 5.61, 8.42], [2.09, 12.9, 8.4], [4.75, 1.78, 8.63], [2.76, 8.75, 8.28], [1.97, 4.44, 8.26], [4.47, 11.76, 8.72], [3.69, 13.23, 8.81], [1.18, 6.07, 8.75], [1.65, 9.73, 9.22], [3.79, 2.99, 9.7], [3.76, 8.21, 9.58], [1.17, 1.3, 9.81], [3.82, 13.8, 10.4], [1.32, 6.55, 10.53], [1.69, 11.88, 11.12], [4.2, 4.92, 11.27], [3.58, 8.74, 11.3], [1.05, 1.7, 11.47], [1.8, 3.17, 11.77], [4.44, 10.4, 11.64], [2.76, 13.33, 11.8], [0.29, 6.14, 11.79], [4.41, 1.82, 12.06], [1.92, 9.17, 11.98], [1.09, 10.6, 12.16], [3.56, 3.47, 12.17], [4.23, 7.39, 12.36], [1.71, 0.42, 12.37], [1.29, 5.69, 13.06], [3.79, 12.87, 13.22], [1.33, 11.1, 13.76], [3.75, 4.02, 13.91], [4.17, 9.29, 14.6], [1.77, 2.32, 14.62], [1.1, 6.25, 14.81], [3.55, 13.37, 14.82], [4.29, 0.61, 15.07], [1.93, 7.86, 15.15], [0.26, 10.71, 15.2], [2.74, 3.58, 15.2], [1.93, 13.56, 15.25], [4.29, 6.55, 15.32], [3.55, 8.05, 15.57], [1.1, 0.92, 15.58], [1.77, 4.84, 15.78], [4.17, 12.13, 15.79], [3.75, 3.14, 16.48], [1.33, 10.32, 16.64], [3.79, 8.55, 17.18], [1.29, 1.47, 17.33], [1.71, 6.74, 18.02], [4.23, 14.02, 18.04], [3.56, 3.69, 18.23], [1.09, 10.81, 18.24], [1.83, 12.32, 18.49], [4.39, 5.3, 18.56], [2.73, 8.16, 18.62], [0.28, 1.03, 18.62], [4.39, 11.01, 18.67], [1.83, 3.99, 18.74], [1.09, 5.5, 18.99], [3.56, 12.62, 19.0], [4.23, 2.29, 19.2], [1.71, 9.57, 19.21], [1.29, 0.58, 19.9], [3.79, 7.76, 20.05], [1.33, 6.0, 20.6], [3.75, 13.17, 20.75], [4.17, 4.19, 21.44], [1.77, 11.47, 21.45], [1.13, 1.1, 21.64], [3.57, 8.28, 21.64], [4.33, 9.77, 21.86], [1.94, 2.7, 22.05], [0.25, 5.62, 22.01], [2.75, 12.71, 22.05], [1.97, 8.51, 22.13], [4.3, 1.41, 22.0], [3.59, 2.89, 22.35], [1.1, 10.1, 22.45], [1.84, 14.0, 22.63], [4.16, 7.03, 22.61], [3.68, 12.22, 23.38], [1.49, 5.28, 23.3], [3.9, 3.22, 23.97], [1.3, 10.96, 24.09], [1.73, 1.51, 25.58], [4.9, 8.8, 24.55], [3.72, 12.54, 25.19], [1.42, 5.71, 24.93], [2.23, 7.15, 25.25], [0.06, 13.86, 25.19], [2.9, 2.91, 25.45], [0.77, 10.03, 25.4], [4.76, 5.93, 25.45], [2.47, 13.23, 26.43], [1.18, 0.12, 26.32], [3.97, 7.58, 25.59], [4.47, 11.03, 26.15], [2.04, 4.46, 25.83], [2.18, 9.61, 26.2], [0.41, 0.23, 27.83], [0.63, 11.88, 50.52], [2.84, 10.49, 49.13], [1.2, 11.45, 48.95], [1.28, 7.89, 48.28], [0.41, 9.63, 48.46], [2.12, 6.0, 48.37], [4.56, 11.96, 47.66], [3.05, 8.16, 47.57], [3.72, 9.93, 47.53], [3.5, 6.32, 47.1], [2.16, 10.93, 46.57], [0.29, 7.2, 46.57], [4.55, 9.9, 45.73], [2.69, 6.23, 45.44], [1.18, 10.7, 44.95], [1.03, 7.25, 44.78], [1.93, 8.87, 44.72], [0.22, 5.27, 44.64], [2.71, 11.23, 43.83], [4.4, 7.52, 43.78], [3.52, 9.27, 43.49], [3.55, 5.77, 43.38], [1.92, 6.64, 43.05], [0.34, 10.21, 43.0], [4.24, 5.53, 41.68], [2.65, 9.1, 41.63], [1.02, 9.97, 41.3], [1.05, 6.47, 41.19], [0.18, 8.22, 40.9], [1.86, 11.63, 40.85], [4.36, 10.47, 40.07], [2.67, 6.85, 39.99], [3.52, 8.49, 39.87], [3.43, 5.02, 39.82], [1.89, 9.47, 39.15], [0.13, 5.83, 39.06], [4.38, 8.47, 38.16], [2.61, 11.96, 38.07], [1.07, 9.29, 37.41], [0.98, 5.82, 37.35], [1.83, 7.46, 37.24], [0.14, 10.96, 37.15], [2.64, 9.8, 36.38], [4.32, 6.09, 36.33], [3.45, 7.84, 36.04], [3.48, 11.47, 35.92], [1.85, 5.21, 35.6], [0.26, 8.78, 35.54], [4.16, 11.23, 34.23], [2.58, 7.67, 34.17], [0.95, 8.54, 33.84], [0.98, 5.04, 33.74], [0.1, 6.79, 33.44], [1.79, 10.2, 33.39], [4.29, 9.06, 32.58], [2.59, 5.45, 32.52], [3.48, 7.08, 32.43], [3.3, 10.74, 32.29], [1.8, 8.07, 31.8], [4.83, 11.56, 31.49], [4.25, 7.15, 30.65], [2.24, 10.43, 30.73], [1.01, 8.12, 30.12], [0.78, 11.49, 29.74], [1.54, 6.26, 29.68], [4.79, 9.52, 29.53], [2.38, 8.47, 28.85], [4.14, 11.69, 28.67], [3.33, 6.58, 28.95], [3.36, 9.94, 27.98], [1.76, 10.93, 28.19], [4.32, 8.47, 27.14], [0.63, 4.75, 50.52], [2.84, 3.36, 49.13], [1.2, 4.32, 48.95], [1.28, 0.77, 48.28], [0.41, 2.5, 48.46], [2.12, 13.12, 48.37], [4.56, 4.83, 47.66], [3.05, 1.04, 47.57], [3.72, 2.8, 47.53], [3.5, 13.44, 47.1], [2.16, 3.8, 46.57], [0.29, 0.07, 46.57], [4.55, 2.77, 45.73], [2.69, 13.36, 45.44], [1.18, 3.57, 44.95], [1.03, 0.12, 44.78], [1.93, 1.74, 44.72], [0.22, 12.4, 44.64], [2.71, 4.1, 43.83], [4.4, 0.39, 43.78], [3.52, 2.14, 43.49], [3.55, 12.9, 43.38], [1.92, 13.77, 43.05], [0.34, 3.08, 43.0], [4.24, 12.66, 41.68], [2.65, 1.97, 41.63], [1.02, 2.84, 41.3], [1.05, 13.6, 41.19], [0.18, 1.09, 40.9], [1.86, 4.51, 40.85], [4.36, 3.35, 40.07], [2.67, 13.98, 39.99], [3.52, 1.36, 39.87], [3.43, 12.15, 39.82], [1.89, 2.34, 39.15], [0.13, 12.96, 39.06], [4.38, 1.34, 38.16], [2.61, 4.84, 38.07], [1.07, 2.16, 37.41], [0.98, 12.95, 37.35], [1.83, 0.33, 37.24], [0.14, 3.84, 37.15], [2.64, 2.67, 36.38], [4.32, 13.22, 36.33], [3.45, 0.71, 36.04], [3.48, 4.34, 35.92], [1.85, 12.34, 35.6], [0.26, 1.65, 35.54], [4.16, 4.1, 34.23], [2.58, 0.54, 34.17], [0.95, 1.41, 33.84], [0.98, 12.17, 33.74], [0.1, 13.92, 33.44], [1.79, 3.08, 33.39], [4.28, 1.92, 32.6], [2.57, 12.57, 32.52], [3.47, 14.19, 32.39], [3.37, 3.61, 32.37], [1.83, 0.92, 31.64], [0.05, 4.45, 31.62], [4.31, 14.2, 30.66], [2.52, 3.48, 30.67], [1.03, 0.73, 29.91], [0.89, 4.49, 29.88], [1.68, 13.15, 29.74], [0.09, 2.44, 29.71], [2.62, 1.25, 28.92], [4.21, 4.78, 28.92], [3.32, 13.46, 28.47], [3.42, 2.97, 28.56], [1.78, 3.83, 28.29], [4.02, 2.7, 26.86]], "relaxed_positions_A": [[4.35, 3.03, 7.29], [3.5, 9.54, 7.08], [4.26, 0.21, 7.83], [1.82, 7.43, 7.78], [1.28, 11.44, 9.11], [3.61, 4.11, 8.4], [4.35, 5.61, 8.42], [2.09, 12.9, 8.4], [4.75, 1.78, 8.63], [2.76, 8.75, 8.28], [1.97, 4.44, 8.26], [4.47, 11.76, 8.72], [3.69, 13.23, 8.81], [1.18, 6.07, 8.75], [1.65, 9.73, 9.22], [3.79, 2.99, 9.7], [3.76, 8.21, 9.58], [1.17, 1.3, 9.81], [3.82, 13.8, 10.4], [1.32, 6.55, 10.53], [1.69, 11.88, 11.12], [4.2, 4.92, 11.27], [3.58, 8.74, 11.3], [1.05, 1.7, 11.47], [1.8, 3.17, 11.77], [4.44, 10.4, 11.64], [2.76, 13.33, 11.8], [0.29, 6.14, 11.79], [4.41, 1.82, 12.06], [1.92, 9.17, 11.98], [1.09, 10.6, 12.16], [3.56, 3.47, 12.17], [4.23, 7.39, 12.36], [1.71, 0.42, 12.37], [1.29, 5.69, 13.06], [3.79, 12.87, 13.22], [1.33, 11.1, 13.76], [3.75, 4.02, 13.91], [4.17, 9.29, 14.6], [1.77, 2.32, 14.62], [1.1, 6.25, 14.81], [3.55, 13.37, 14.82], [4.29, 0.61, 15.07], [1.93, 7.86, 15.15], [0.26, 10.71, 15.2], [2.74, 3.58, 15.2], [1.93, 13.56, 15.25], [4.29, 6.55, 15.32], [3.55, 8.05, 15.57], [1.1, 0.92, 15.58], [1.77, 4.84, 15.78], [4.17, 12.13, 15.79], [3.75, 3.14, 16.48], [1.33, 10.32, 16.64], [3.79, 8.55, 17.18], [1.29, 1.47, 17.33], [1.71, 6.74, 18.02], [4.23, 14.02, 18.04], [3.56, 3.69, 18.23], [1.09, 10.81, 18.24], [1.83, 12.32, 18.49], [4.39, 5.3, 18.56], [2.73, 8.16, 18.62], [0.28, 1.03, 18.62], [4.39, 11.01, 18.67], [1.83, 3.99, 18.74], [1.09, 5.5, 18.99], [3.56, 12.62, 19.0], [4.23, 2.29, 19.2], [1.71, 9.57, 19.21], [1.29, 0.58, 19.9], [3.79, 7.76, 20.05], [1.33, 6.0, 20.6], [3.75, 13.17, 20.75], [4.17, 4.19, 21.44], [1.77, 11.47, 21.45], [1.12, 1.09, 21.64], [3.57, 8.29, 21.64], [4.33, 9.78, 21.84], [1.94, 2.7, 22.03], [0.25, 5.62, 22.01], [2.75, 12.71, 22.05], [1.98, 8.52, 22.15], [4.3, 1.41, 22.02], [3.58, 2.9, 22.35], [1.09, 10.11, 22.46], [1.83, 14.0, 22.63], [4.16, 7.03, 22.6], [3.69, 12.22, 23.37], [1.49, 5.27, 23.3], [3.88, 3.24, 23.97], [1.31, 10.97, 24.11], [1.74, 1.51, 25.58], [4.89, 8.83, 24.51], [3.71, 12.54, 25.18], [1.4, 5.7, 24.92], [2.21, 7.14, 25.25], [0.05, 13.85, 25.19], [2.89, 2.92, 25.45], [0.77, 10.02, 25.41], [4.74, 5.94, 25.43], [2.47, 13.22, 26.42], [1.17, 0.11, 26.31], [3.95, 7.6, 25.54], [4.47, 11.04, 26.15], [1.99, 4.45, 25.82], [2.19, 9.58, 26.19], [0.42, 0.23, 27.83], [0.65, 11.88, 50.51], [2.85, 10.49, 49.12], [1.22, 11.45, 48.94], [1.3, 7.89, 48.27], [0.42, 9.63, 48.45], [2.14, 5.99, 48.36], [4.57, 11.96, 47.66], [3.07, 8.16, 47.56], [3.74, 9.93, 47.52], [3.52, 6.31, 47.09], [2.17, 10.93, 46.56], [0.31, 7.2, 46.56], [4.57, 9.9, 45.72], [2.71, 6.23, 45.43], [1.2, 10.7, 44.94], [1.04, 7.25, 44.77], [1.95, 8.87, 44.71], [0.23, 5.26, 44.63], [2.73, 11.23, 43.82], [4.41, 7.52, 43.77], [3.54, 9.26, 43.48], [3.57, 5.77, 43.37], [1.94, 6.64, 43.04], [0.35, 10.21, 42.99], [4.25, 5.53, 41.67], [2.67, 9.1, 41.62], [1.04, 9.97, 41.29], [1.07, 6.47, 41.18], [0.19, 8.22, 40.89], [1.88, 11.63, 40.84], [4.37, 10.47, 40.06], [2.69, 6.85, 39.98], [3.54, 8.49, 39.86], [3.45, 5.02, 39.81], [1.91, 9.47, 39.14], [0.14, 5.83, 39.05], [4.39, 8.47, 38.16], [2.63, 11.96, 38.06], [1.08, 9.29, 37.4], [0.99, 5.82, 37.34], [1.85, 7.46, 37.23], [0.16, 10.96, 37.14], [2.65, 9.8, 36.37], [4.34, 6.09, 36.32], [3.46, 7.83, 36.03], [3.49, 11.47, 35.92], [1.86, 5.21, 35.59], [0.28, 8.78, 35.53], [4.18, 11.23, 34.22], [2.6, 7.67, 34.16], [0.96, 8.54, 33.84], [1.0, 5.04, 33.73], [0.12, 6.79, 33.43], [1.81, 10.2, 33.38], [4.3, 9.06, 32.58], [2.61, 5.46, 32.5], [3.5, 7.09, 32.42], [3.32, 10.75, 32.29], [1.81, 8.06, 31.79], [4.86, 11.55, 31.47], [4.28, 7.14, 30.64], [2.27, 10.41, 30.72], [1.05, 8.09, 30.09], [0.81, 11.47, 29.73], [1.58, 6.24, 29.67], [4.83, 9.5, 29.5], [2.42, 8.46, 28.83], [4.16, 11.69, 28.67], [3.35, 6.55, 28.93], [3.39, 9.94, 27.96], [1.77, 10.92, 28.16], [4.37, 8.51, 27.08], [0.65, 4.75, 50.51], [2.85, 3.36, 49.12], [1.22, 4.32, 48.94], [1.3, 0.76, 48.27], [0.42, 2.5, 48.45], [2.14, 13.12, 48.36], [4.57, 4.83, 47.66], [3.07, 1.03, 47.56], [3.74, 2.8, 47.52], [3.52, 13.44, 47.09], [2.17, 3.8, 46.56], [0.31, 0.07, 46.56], [4.57, 2.77, 45.72], [2.71, 13.36, 45.43], [1.2, 3.57, 44.94], [1.04, 0.12, 44.77], [1.95, 1.74, 44.71], [0.23, 12.39, 44.63], [2.73, 4.1, 43.82], [4.41, 0.39, 43.77], [3.54, 2.14, 43.48], [3.57, 12.9, 43.37], [1.94, 13.76, 43.04], [0.35, 3.08, 42.99], [4.25, 12.66, 41.67], [2.67, 1.97, 41.62], [1.04, 2.84, 41.29], [1.07, 13.6, 41.18], [0.19, 1.09, 40.89], [1.88, 4.5, 40.84], [4.37, 3.34, 40.06], [2.69, 13.97, 39.98], [3.54, 1.36, 39.86], [3.45, 12.15, 39.81], [1.91, 2.34, 39.14], [0.14, 12.96, 39.05], [4.39, 1.34, 38.16], [2.63, 4.83, 38.06], [1.08, 2.16, 37.4], [0.99, 12.94, 37.34], [1.85, 0.33, 37.23], [0.16, 3.83, 37.14], [2.65, 2.67, 36.37], [4.34, 13.22, 36.32], [3.46, 0.71, 36.03], [3.49, 4.34, 35.92], [1.86, 12.33, 35.59], [0.28, 1.65, 35.53], [4.18, 4.1, 34.22], [2.6, 0.54, 34.16], [0.96, 1.41, 33.84], [1.0, 12.17, 33.73], [0.12, 13.91, 33.43], [1.81, 3.07, 33.38], [4.3, 1.92, 32.6], [2.59, 12.58, 32.5], [3.49, 14.21, 32.38], [3.39, 3.62, 32.37], [1.85, 0.92, 31.62], [0.07, 4.44, 31.61], [4.33, 14.19, 30.65], [2.55, 3.47, 30.66], [1.06, 0.71, 29.89], [0.92, 4.47, 29.88], [1.7, 13.13, 29.72], [0.12, 2.42, 29.7], [2.64, 1.24, 28.9], [4.25, 4.77, 28.91], [3.36, 13.48, 28.44], [3.45, 2.96, 28.55], [1.81, 3.81, 28.27], [4.04, 2.69, 26.84]], "largest_force_eV_per_A": 0.065}, "notes_on_the_results": {"warnings": ["In the slab of LiTa₃O₈, the elements' potentials have shifted from the bulk's by amounts that differ by 0.33 eV, and their mean places its edges.", "LiTa₃O₈'s bare levels, and so the dipole, are those of its partly filled plane, and may be far from a real surface's. So may the line-up, where the crystals hardly bond.", "The joined cell has rearranged, moving an atom of O in LiTa₃O₈ by 1.4 Å, and another search could end elsewhere.", "Alone, the slab of GaAsO₄ has rearranged, moving an atom of O by 1.3 Å. Its bare levels are that slab's, and the work is measured against it."]}, "run_times": ["structure search with the learned potential PET-MAD and D3 (252 atoms): 1,599 s on 16 vCPUs (AMD EPYC).", "r²SCAN+rVV10 potentials and edges of a bulk crystal in our DFT code, 2 runs (18 to 24 atoms): 10 to 16 s each on 16 vCPUs (AMD EPYC).", "HSE06 band edges of a bulk crystal in our DFT code (18 atoms): 16 s on 16 vCPUs (AMD EPYC).", "HSE06 band edges of a bulk crystal in our DFT code (24 atoms): 12 s on 60 vCPUs (AMD EPYC).", "r²SCAN+rVV10 relaxation of a slab in our DFT code, 5 runs (108 to 252 atoms): 96 to 1,895 s each on 16 vCPUs (AMD EPYC, Intel Xeon).", "r²SCAN+rVV10 single point of a slab in our DFT code, 5 runs (108 to 252 atoms): 43 to 439 s each on 16 vCPUs (AMD EPYC, Intel Xeon)."]}